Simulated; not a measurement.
{"formula": "MnCo3Ga2", "space_group": "P-3m1", "property": "orbital make-up of the electronic states", "method": {"name": "r²SCAN, with Löwdin's projections of the states", "program": "our DFT code", "known_error": "In our tests on 61 crystals, our DFT code and VASP agreed within 0.05 eV on a centre and 1 point on a share nine times in ten, but another choice of orbitals often changes a share by 10 to 60% of itself, and typically moves a centre by 0.1 eV, or by 0.3 for an early metal's d and 0.7 for a metal's p."}, "notes": ["Our DFT code projects the states on free atoms' orbitals, made orthogonal by Löwdin's method, and our own script averages over energy, so counts and shares are approximate.", "A shell's centre is the mean energy of the middle 80% of its filled states, over all its element's atoms, and its marks are the means around their 10% and 90% points. Its count includes its share of the bonds, so a formally empty shell has one too.", "Energies are from the Fermi level, and states are counted down to −12 eV, or −17 for Ga 4s and Ga 4p. A shell may have gaps between its marks, so its centre is a mean and needn't be a level. Weight in a distant band can pull a mark far out, and the centre too.", "Densities of states are of both spins, and are converged to about 5%, except beside narrow peaks and in dips. Those at the Fermi level are averaged over about 0.1 eV, so beside a steep edge they take in its tail.", "The rest of the states lies in shells that aren't named, such as most elements' outer s, or in no orbital, as between the atoms. Most metals' empty p shells aren't projected on, so their neighbours' counts and shares take in part of that weight.", "The remaining notes are on the crystal's structure and ground state.", "r²SCAN can give a metal moments that are too large, or that the real one lacks, and can choose the wrong order."], "values": {"filled_shells": {"Mn 3d": {"electrons_per_atom": 5.7, "centre_eV": -2.27, "lower_mark_eV": -4.3, "upper_mark_eV": -0.8}, "Co 3d": {"electrons_per_atom": 8.0, "centre_eV": -1.72, "lower_mark_eV": -3.7, "upper_mark_eV": -0.6}, "Ga 4s": {"electrons_per_atom": 1.2, "centre_eV": -7.52, "lower_mark_eV": -10.0, "upper_mark_eV": -3.7}, "Ga 4p": {"electrons_per_atom": 2.5, "centre_eV": -4.02, "lower_mark_eV": -7.9, "upper_mark_eV": -1.4}}, "states_at_the_fermi_level_per_eV_per_atom": 0.59, "mean_states_per_eV_per_atom_in_ranges_from_the_fermi_level": {"−1.5 to 0 eV": 1.7, "−0.3 to 0 eV": 0.54, "0 to 0.3 eV": 0.45, "0 to 1.5 eV": 0.34}, "shares_at_the_fermi_level_percent": {"Co 3d": 64, "Mn 3d": 15, "Ga 4p": 13, "Ga 4s": 1, "the rest": 6}, "states_at_the_fermi_level_per_eV_per_atom_of_its_element": {"Mn 3d": 0.54, "Co 3d": 0.76, "Ga 4s": 0.022, "Ga 4p": 0.23}}, "structure": {"cell": {"a": 4.032, "c": 9.896}, "sites": [["Mn", "2d", "1/3", "2/3", 0.1651], ["Co", "2c", 0, 0, 0.2544], ["Co", "2d", "1/3", "2/3", 0.4201], ["Co", "2d", "1/3", "2/3", 0.9176], ["Ga", "1a", 0, 0, 0], ["Ga", "1b", 0, 0, 0.5], ["Ga", "2d", "1/3", "2/3", 0.6754]], "relaxed_in": "r²SCAN", "starting_structure": "a guess, made by putting other elements into another crystal's structure, and relaxing or resizing it with learned potentials"}, "ground_state": {"method": "r²SCAN", "program": "our DFT code", "energy_above_hull_meV_per_atom": 0, "magnetic_order": "antiferromagnetic"}, "notes_on_the_results": {"notes": ["Within 1.5 eV of the Fermi level the density of states, per eV and atom and averaged over about 0.1 eV, is highest (2.82) at −1.25 eV. It stays above half of that from −1.83 to −0.48 eV, which reaches beyond those 1.5 eV. Within 1.5 eV of the Fermi level it is lowest (0.24) at +1.25 eV."]}, "run_times": {"this_property": ["Our DFT code, r²SCAN single point with density of states (24 atoms, 300 k-points, 1,444-point k-mesh for the density of states, spin-polarised): 95 s on 16 vCPUs (AMD EPYC)."]}}